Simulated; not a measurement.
{"property": "how strain changes a point defect's energies", "host": "β-Ga2O3", "formula": "Ga2O3", "defect": "an interstitial O", "symbol": "O_i", "method": "Plane-wave PAW DFT, in a supercell of 170 sites with one k-point away from Γ, Gaussian smearing of 0.01 eV and no symmetry, at 0 K and without vibrations, dispersion or spin–orbit coupling. Each charge starts from its own lowest site, structure and spin, which a search of many sites, rebonded shapes and random moves had found in r²SCAN and HSE06, without strain and with an older build. HSE06 relaxed the atoms to 0.005 eV/Å without strain, and to 0.01 at each strain of the series. DD-r²SCAN and r²SCAN each moved the atoms again, without strain. Each method has its own lattice and elastic constants, and its cutoff's middle is 510 eV in HSE06, 570 eV in DD-r²SCAN and 570 eV in r²SCAN. DD-r²SCAN is a dielectric-dependent global hybrid on r²SCAN, whose 26.5% of exact exchange is the inverse of r²SCAN's optical permittivity. G₀W₀ gives only the slope of the host's gap, on r²SCAN's orbitals and lattice and among 4×2×2 k-points, and warned that its gap or screening isn't converged. Each relaxed cell was searched for lower electronic states, with an open shell's net spin held. A strained one starts from the unstrained structure and magnetic order, so another form may come lower under strain. Dipoles come from the stress less the perfect supercell's, averaged over the defect's own symmetry. Charged formation energies have Kumagai and Oba's correction, with r²SCAN's static permittivity and its slope in the strain. Their dipoles take the band edge's own slope, in place of the program's estimated offset.", "known_error": "Against measurements, and as a share of their mean size, HSE06 missed the volumes of 12 dopants in Si, Ge, GaAs and diamond by 20% on average, the pressure shifts of 16 levels in Si, Ge, GaAs and InP by 19%, and the traceless dipoles of 6 defects in Si and diamond by 26%, with every clear sign right. Most of those levels' shifts are largely the band's own. No other host was checked, and so no oxide or nitride.", "definitions": "Strain and stress are positive in tension. The conventional cell's a lies along x and its b in the plane of x and y, and tensors are listed as xx, yy, zz, yz, xz and xy. The elastic dipole is minus the formation energy's slope in the strain, with the atoms' chemical potentials fixed. The relaxation volume is that energy's slope in the pressure, where 1 Å³ is 6.24 meV/GPa. It's the crystal's change of volume at a fixed number of sites. An atom's listed neighbours are only its nearest, and may leave out bonds that are over about a tenth longer. A charged defect's values depend on where its electrons go, and have the Fermi level tied to the valence band's top unless they name the conduction band. Where a strain splits either edge, dipoles and slopes take its mean, while the series takes the highest valence state and the lowest conduction one. Under biaxial strain the crystal is a film on the named plane with a free face, and under uniaxial stress a bar along the named direction with free sides, both by linear elasticity. The values hold only for the printed form and its copies under the host's symmetry. Any form on an unlike site or along an unlike bond wasn't strained, though it can lie close in energy and have slopes of the other sign.", "notes": ["All the methods share a supercell and k-point that needn't have the host's symmetry. Where an unpaired electron has nearly equal orbitals to choose from, that can pick one or turn the dipole.", "At a biaxial strain of -2% in HSE06, the charge -2 may have changed its form, as an atom moved 0.33 Å and its energy is 32 meV lower than the stresses account for.", "At a biaxial strain of +1% in HSE06, the charge -2 may have changed its form, as an atom moved 0.44 Å and its energy is 21 meV lower than the stresses account for.", "At a biaxial strain of +2% in HSE06, the charge -2 may have changed its form, as an atom moved 0.52 Å."], "host_crystal": {"space_group": "C2/m", "a_b_c_Å": {"HSE06": [12.279, 3.042, 5.808], "DD-r²SCAN": [12.163, 3.017, 5.77], "r²SCAN": [12.256, 3.04, 5.809]}, "β_in_HSE06_degrees": 103.8, "volume_per_atom_Å3": {"HSE06": 10.53, "DD-r²SCAN": 10.28, "r²SCAN": 10.51}, "bulk_modulus_GPa": {"HSE06": 181, "DD-r²SCAN": 197, "r²SCAN": 181}, "elastic_constants_in_HSE06_GPa": {"C11": 246, "C12": 127, "C13": 135, "C15": -19, "C22": 357, "C23": 81, "C25": 14, "C33": 358, "C35": 8, "C44": 52, "C46": 18, "C55": 76, "C66": 99}, "band_gap_eV": {"HSE06": 4.19, "DD-r²SCAN": 5.74, "r²SCAN": 3.02}, "gap_under_pressure_meV_per_GPa": {"HSE06": 46.3, "DD-r²SCAN": 44.7, "r²SCAN": 45.0, "G₀W₀": 53.8}, "dipole_to_add_per_unit_charge_for_the_conduction_band_in_HSE06_eV": [8.4, 7.8, 9.0, 0.0, -0.6, 0.0]}, "states": [{"charge": 1, "net_spin_μB": 1, "structure_in_HSE06": {"point_group_within_0.04_Å": "1", "in_words": "One O has 1 O at 1.30 Å and 1 Ga at 2.00 Å, and lies 0.83 Å from a site of O, which in the perfect crystal has 3 neighbours at a mean 1.91 Å. One O has 1 O at 1.30 Å and 1 Ga at 2.06 Å, and lies 0.65 Å from a site of O, which in the perfect crystal has 3 neighbours at a mean 1.91 Å. The host's other largest moves are Ga by 0.55 Å. The largest moments, in μB, are 0.49 on O and 0.40 on O.", "nearest_atoms_Å": ["O -0.16 0.62 -0.07", "O 0.16 -0.62 0.07", "Ga 0.54 1.60 -1.67", "Ga 0.81 -0.17 1.96"]}, "Bader_charges_and_volumes_in_HSE06": "O -0.36 e and 9.7 Å³; O -0.45 e and 9.9 Å³; the perfect host's Ga +2.01 e and 7.7 Å³; the perfect host's O -1.34 e and 12.4 Å³", "elastic_dipole_eV": {"HSE06": [8.8, 12.3, 11.7, -1.7, 1.7, -2.1], "DD-r²SCAN": [9.4, 13.2, 12.0, -1.8, 2.0, -2.3], "r²SCAN": [8.2, 12.0, 11.0, -1.8, 1.9, -2.0]}, "relaxation_volume_Å3": {"HSE06": 9.4, "DD-r²SCAN": 9.2, "r²SCAN": 9.0}, "relaxation_volume_with_the_Fermi_level_at_the_conduction_band_Å3": {"HSE06": 16.8, "DD-r²SCAN": 16.3, "r²SCAN": 16.2}, "slopes_of_the_formation_energy": {"meV_per_%_of_biaxial_strain": {"(0 0 1)": {"HSE06": -142, "DD-r²SCAN": -154, "r²SCAN": -136}}, "meV_per_%_of_strain_under_uniaxial_stress": {"[1 0 0]": {"HSE06": -20, "DD-r²SCAN": -24, "r²SCAN": -18}}}}, {"charge": 0, "net_spin_μB": 0, "structure_in_HSE06": {"point_group_within_0.1_Å": "1", "in_words": "One O lies between the sites, with 1 O at 1.41 Å and 1 Ga at 1.89 Å. One O has 1 O at 1.41 Å and 2 Ga at 1.86 to 1.92 Å, and lies 0.62 Å from a site of O, which in the perfect crystal has 3 neighbours at a mean 1.91 Å.", "nearest_atoms_Å": ["O -0.36 0.59 -0.13", "O 0.36 -0.59 0.13", "Ga 0.81 -0.13 1.87", "Ga 0.56 1.61 -1.43", "Ga 0.61 -1.72 -1.41"]}, "Bader_charges_and_volumes_in_HSE06": "O -0.69 e and 10.5 Å³; O -0.76 e and 10.0 Å³", "elastic_dipole_eV": {"HSE06": [6.9, 13.5, 10.7, -1.8, 0.3, -3.9], "DD-r²SCAN": [7.2, 14.4, 11.2, -1.8, 0.3, -4.3], "r²SCAN": [7.1, 13.7, 10.6, -1.6, 0.3, -4.0]}, "relaxation_volume_Å3": {"HSE06": 8.7, "DD-r²SCAN": 8.4, "r²SCAN": 8.8}, "slopes_of_the_formation_energy": {"meV_per_%_of_biaxial_strain": {"(0 0 1)": {"HSE06": -139, "DD-r²SCAN": -146, "r²SCAN": -141}}, "meV_per_%_of_strain_under_uniaxial_stress": {"[1 0 0]": {"HSE06": 4, "DD-r²SCAN": 5, "r²SCAN": 3}}}}, {"charge": -2, "net_spin_μB": 0, "structure_in_HSE06": {"point_group_within_0.1_Å": "m", "in_words": "One O has 3 Ga at 1.87 to 1.91 Å and 1 Ga at 2.19 Å, and lies 0.87 Å from a site of O, which in the perfect crystal has 3 neighbours at a mean 1.91 Å. One O lies between the sites, with 4 Ga at 2.04 to 2.08 Å and 3 O at 2.37 to 2.40 Å. The host's other largest moves are O by 0.42 Å, O by 0.41 Å, Ga by 0.34 Å and Ga by 0.32 Å.", "nearest_atoms_Å": ["O 1.16 0.00 -0.32", "O -1.16 0.00 0.32", "Ga 0.54 -0.01 1.44", "Ga 0.77 -1.56 -1.36", "Ga 0.78 1.56 -1.36", "Ga -2.37 -1.42 -0.54", "Ga -2.35 0.01 2.00", "Ga -2.37 1.44 -0.55", "Ga 3.32 -0.01 -0.65", "O -2.45 -1.75 1.27", "O -2.43 1.77 1.26"]}, "Bader_charges_and_volumes_in_HSE06": "O -1.33 e and 10.4 Å³; O -1.37 e and 11.6 Å³", "elastic_dipole_eV": {"HSE06": [4.1, 16.8, 17.3, 0.0, -11.5, 0.0], "DD-r²SCAN": [4.1, 17.3, 17.8, 0.0, -12.4, 0.0], "r²SCAN": [4.8, 16.9, 17.1, 0.0, -11.2, 0.0]}, "relaxation_volume_Å3": {"HSE06": 9.8, "DD-r²SCAN": 9.1, "r²SCAN": 9.9}, "relaxation_volume_with_the_Fermi_level_at_the_conduction_band_Å3": {"HSE06": -5.0, "DD-r²SCAN": -5.2, "r²SCAN": -4.5}, "slopes_of_the_formation_energy": {"meV_per_%_of_biaxial_strain": {"(0 0 1)": {"HSE06": -89, "DD-r²SCAN": -83, "r²SCAN": -92}}, "meV_per_%_of_strain_under_uniaxial_stress": {"[1 0 0]": {"HSE06": 102, "DD-r²SCAN": 109, "r²SCAN": 97}}}}], "levels": [{"transition": "(+1/0)", "above_the_valence_band_eV": {"HSE06": 1.46, "DD-r²SCAN": 2.1, "r²SCAN": 0.64}, "growth_of_its_distance_from_the_valence_band_meV_per_GPa": {"HSE06": -4, "DD-r²SCAN": -5, "r²SCAN": -1}, "growth_of_its_distance_from_the_conduction_band_meV_per_GPa": {"HSE06": 51, "DD-r²SCAN": 49, "r²SCAN": 46}}, {"transition": "(0/-2)", "above_the_valence_band_eV": {"HSE06": 3.3, "DD-r²SCAN": 3.99, "r²SCAN": 2.32}, "growth_of_its_distance_from_the_valence_band_meV_per_GPa": {"HSE06": 3, "DD-r²SCAN": 2, "r²SCAN": 3}, "growth_of_its_distance_from_the_conduction_band_meV_per_GPa": {"HSE06": 43, "DD-r²SCAN": 42, "r²SCAN": 42}}], "agreement_of_the_methods": "Each of the defect's volumes and slopes has 3 methods. Of the 13 that aren't close to zero, they agree on every sign, and their range is a median 9% of the largest size. They differ on the order of the charges' volumes.", "series_in_HSE06": {"hydrostatic_pressure": {"volume_change_%": [-1.5, 0.0, 1.5], "pressure_GPa": [2.8, 0.0, -2.63], "band_gap_eV": [4.316, 4.19, 4.065], "charge_+1": {"change_in_formation_energy_meV": [162, 0, -158], "the_same_at_the_conduction_band_meV": [288, 0, -283], "mean_distance_from_O_to_its_1_nearest_O_Å": [1.295, 1.296, 1.297]}, "charge_0": {"change_in_formation_energy_meV": [151, 0, -145], "mean_distance_from_O_to_its_1_nearest_O_Å": [1.411, 1.413, 1.415]}, "charge_-2": {"change_in_formation_energy_meV": [167, 0, -165], "mean_distance_from_O_to_its_3_nearest_Ga_Å": [1.896, 1.899, 1.901], "mean_distance_from_O_to_its_4_nearest_Ga_Å": [2.055, 2.057, 2.059]}, "(+1/0)_above_the_valence_band_eV": [1.452, 1.464, 1.476], "(0/-2)_above_the_valence_band_eV": [3.309, 3.301, 3.291]}, "biaxial_strain_on_(0 0 1)": {"strain_%": [-2.0, -1.0, 0.0, 1.0, 2.0], "stress_GPa": [-7.17, -3.62, 0.0, 3.62, 7.17], "volume_change_per_unit_strain": 1.39, "band_gap_eV": [4.386, 4.293, 4.19, 4.038, 3.861], "rise_of_the_valence_top_beyond_its_mean_slope_meV": [-2, -1, 0, 41, 98], "charge_+1": {"change_in_formation_energy_meV": [309, 147, 0, -96, -167], "the_same_at_the_conduction_band_meV": [505, 250, 0, -248, -496], "mean_distance_from_O_to_its_1_nearest_O_Å": [1.294, 1.295, 1.296, 1.297, 1.298]}, "charge_0": {"change_in_formation_energy_meV": [288, 142, 0, -138, -274], "mean_distance_from_O_to_its_1_nearest_O_Å": [1.405, 1.409, 1.413, 1.416, 1.418]}, "charge_-2": {"change_in_formation_energy_meV": [142, 93, 0, -240, -577], "mean_distance_from_O_to_its_3_nearest_Ga_Å": [1.908, 1.899, 1.899, 1.886, 1.89], "mean_distance_from_O_to_its_4_nearest_Ga_Å": [2.138, 2.057, 2.057, 2.126, 2.147]}, "(+1/0)_above_the_valence_band_eV": [1.443, 1.458, 1.464, 1.422, 1.357], "(0/-2)_above_the_valence_band_eV": [3.228, 3.276, 3.301, 3.25, 3.149]}, "uniaxial_stress_along_[1 0 0]": {"strain_%": [-1.0, 0.0, 1.0], "stress_GPa": [-1.6, 0.0, 1.59], "volume_change_per_unit_strain": 0.39, "band_gap_eV": [4.221, 4.19, 4.157], "charge_+1": {"change_in_formation_energy_meV": [20, 0, -18], "the_same_at_the_conduction_band_meV": [51, 0, -51], "mean_distance_from_O_to_its_1_nearest_O_Å": [1.296, 1.296, 1.296]}, "charge_0": {"change_in_formation_energy_meV": [-4, 0, 4], "mean_distance_from_O_to_its_1_nearest_O_Å": [1.412, 1.413, 1.415]}, "charge_-2": {"change_in_formation_energy_meV": [-99, 0, 98], "mean_distance_from_O_to_its_3_nearest_Ga_Å": [1.905, 1.899, 1.891], "mean_distance_from_O_to_its_4_nearest_Ga_Å": [2.05, 2.057, 2.062]}, "(+1/0)_above_the_valence_band_eV": [1.439, 1.464, 1.485], "(0/-2)_above_the_valence_band_eV": [3.253, 3.301, 3.348]}}, "run_times": ["HSE06 relaxation and search for lower states of the perfect supercell, in the DFT code (170 atoms): 29 s on one H200.", "HSE06 relaxation and search for lower states, in the DFT code, 4 runs (171 atoms): 35 to 39 s each on one H200.", "HSE06 relaxations and searches for lower states under strain of the perfect supercell, in the DFT code, 2 runs (170 atoms): 53 to 57 s each on one H200.", "HSE06 relaxations and searches for lower states under strain of the perfect supercell, in the DFT code (170 atoms): 91 s on one H100.", "HSE06 relaxations and searches for lower states under strain, in the DFT code, 3 runs (171 atoms): 178 to 208 s each on one H200.", "DD-r²SCAN relaxation and search for lower states of the perfect supercell, in the DFT code (170 atoms): 42 s on one H200.", "DD-r²SCAN relaxation and search for lower states, in the DFT code, 2 runs (171 atoms): 40 to 51 s each on one H200.", "DD-r²SCAN relaxation and search for lower states, in the DFT code (171 atoms): 48 s on one H100.", "r²SCAN relaxation and search for lower states of the perfect supercell, in the DFT code (170 atoms): 139 s on 8 vCPUs (AMD EPYC).", "r²SCAN relaxation and search for lower states, in the DFT code, 3 runs (171 atoms): 137 to 251 s each on 8 vCPUs (AMD EPYC)."]}